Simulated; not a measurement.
{"reaction": "Pt(CH3)2 + GeH4 → PtH(GeH3)(CH3)2", "what": "Oxidative addition in the gas: the metal inserts into the Ge–H bond of GeH4.", "about": "One reaction of two uncharged molecules in the gas. The first is a precursor for atomic layer or chemical vapour deposition, a fragment of one or the product of its earlier exchanges, and the other a co-reactant, etchant, by-product or radical that it may meet. Such reactions run where doses overlap, and are only analogues of those on a surface. The reaction was listed by rule, so the same pair may react faster in another way, and its molecules may never have been made. Each is taken as a monomer, though some, such as BH3 and many of Al's, dimerise. Formulas show which atoms are joined, and no multiple bonds.", "method": {"program": "PySCF 2.15.1, in Gaussian basis sets with density fitting. Elements beyond Kr have scalar-relativistic core potentials, and lighter ones no relativity.", "search": "The learned potential OrbMol-v2 searched each molecule's shapes, conformers and spins. It sought the path from random guesses with the bonds half made, and by drawing the free molecules together, and followed each saddle down on both sides. Isomers of one complex are taken to interconvert freely.", "structures": "The lowest few forms of each molecule and the lowest path's saddles were relaxed in ωB97X-D3(BJ), in def2-TZVP with def2-SVP on C and H. So were that path's intermediates, and the reactants' complex and the deepest one where the potential binds them by over 34 kJ/mol, in one whole spin. That functional also gave the harmonic vibrations (by finite differences), the dipoles, the Mayer bond orders and the Hirshfeld charges, whose free atoms are spherical, spin-restricted Hartree–Fock ones.", "energies": "Single points on those structures in def2-TZVPD, with no counterpoise correction. ωB97M-V is the main method, and each molecule has the spin that is lowest in it. Open shells are unrestricted, and so is a singlet saddle, pair's complex or molecule with a partly filled d shell, where ωB97X-D3(BJ) finds that lower. Those states were tested for stability only in that functional, from which the others start. The d⁰ molecules of Cr, Ru and Os were tested too, unless a doubt says otherwise, but are taken as open shells only where all four functionals prefer that by 8 kJ/mol or more, since exact exchange favours it. Other singlet molecules are restricted and untested. r²SCAN has no exact exchange, and usually puts barriers too low. Spin–orbit coupling is left out, but for the levels of free O, OH and halogen atoms, which are from separate first-order PBE0 runs in our DFT code.", "CCSD(T)": "On restricted Hartree–Fock orbitals with a frozen core, in def2-TZVPP, plus MP2's change on going to def2-QZVPP. It isn't extrapolated to a complete basis. Transition metals' outer s and p shells, and the d shells of Ga to Br and In to I, are correlated in these valence bases with no counterpoise correction, which overbinds their saddles and complexes (by up to 26 kJ/mol, or 39%, in a few tests in MP2).", "thermal_terms": "Ideal gases at 1 bar, of rigid rotors with unscaled harmonic vibrations, each in one conformer. The entropy of modes under about 100 cm⁻¹ is damped by Grimme's formula. All the methods share these terms.", "rates": "Transition-state theory from the free reactants over each saddle, with Eckart's tunnelling. That is in series with their meeting, as hard spheres 5 Å across, and with the products' parting, by detailed balance with such a meeting (or for a single product, with its falling apart at kT/h). They're forward rates, in the limit of high pressure, with any complex in a steady state. An error of 10 kJ/mol changes one eightfold at 300 °C. The shared entropies' error can be tenfold too, and isn't in the spread."}, "known_errors": ["Against measurements on small molecules, ωB97M-V missed three of our five marks. Its reaction enthalpies are off by 7 kJ/mol on average (8%) in 27 cases with no transition metal, which passed, and by 20 (24%) in 14 with one, which missed. Its 16 rates of abstraction are off threefold on average, which passed. Its 12 other rates are off twentyfold, and their changes between like cases by 106%, which missed. The worst are its only two of transition metals: Ti(NMe2)4 with NH3 is ten million times too slow, for no known reason, and Fe(CO)4 with H2, which changes spin, 20,000 times too fast. Its 20 activation energies are off by 7 kJ/mol (42%), which missed. In that order CCSD(T), which lacks that Ti case, is off by 6%, 16%, elevenfold, eightfold and 21%. Four more cases have no calculated rate. Nearly all the rates are of silanes and germanes, and none is of Mo, W, Ru, Rh or Ir, nor of an exchange between centres, a silylation, an addition to an oxo or a transfer of O.", "In 47 random cases with a rate, most of them small, a separate search from other random starts gave one over ten times higher in 1 (2%), by 300,000 times, and over ten times lower in 2.", "DFT refines only the potential's lowest saddle for a stage, unless that fails. "], "molecules": {"Pt(CH3)2": {"spin": "singlet", "charges_e": ["Pt +0.17"], "dipole_D": 0.38, "symmetry_number": 2}, "GeH4": {"spin": "singlet", "reacting_bonds": ["Ge–H 1.53 Å, order 0.96"], "charges_e": ["Ge +0.24"], "dipole_D": 0.0, "symmetry_number": 12}, "PtH(GeH3)(CH3)2": {"spin": "singlet", "reacting_bonds": ["Pt–Ge 2.48 Å, order 0.62", "Pt–H 1.68 Å, order 0.48"], "charges_e": ["Pt +0.25"], "dipole_D": 0.96, "symmetry_number": 1}}, "the_parted_bond_in_the_product": "Ge–H 1.76 Å, order 0.45", "reaction_enthalpy_at_298_K_kJ_mol": {"ωB97M-V": -76.3, "PW6B95-D3(BJ)": -72.0, "PBE0-D3(BJ)": -83.0, "r²SCAN-D4": -85.4, "CCSD(T)": -84.4, "range": "13.4 kJ/mol, 17% of their mean size", "signs": "agree"}, "of_which_zero_point_kJ_mol": 7.3, "reaction_entropy_at_298_K_J_mol_K": -128.7, "ωB97M-V_reaction_free_energy_at_1_bar_kJ_mol": {"100 °C": -27.7, "200 °C": -14.2, "300 °C": -0.7, "400 °C": 12.6}, "paths": [{"whole_spin": "singlet", "tries": 64, "path": "The lowest found. A lower one may exist.", "stages": [{"no_barrier": "On the potential the free reactants can fall together into the product with no barrier. ωB97X-D3(BJ) single points at 24 places on that approach, from +2 to -108 kJ/mol over those molecules in their lowest spins, show none over 4 kJ/mol, though one between two of them wouldn't show, and that functional and basis tend to bind more than ωB97M-V does."}]}], "rates": {"no_saddle": "The methods enter only by the reaction's free energy, so their agreement says nothing of the rate's error.", "°C": [100, 200, 300, 400], "log10_rate_constant_cm3_per_molecule_and_s": {"hard spheres": [-9.5, -9.5, -9.4, -9.4]}, "ωB97M-V_log10_chance_per_collision": [0.0, 0.0, 0.0, 0.0], "ωB97M-V_limited_at_300_°C_by": "the reactants' meeting, so this is only a ceiling, and the need to line up can make the real rate far lower"}, "doubts": ["A single product has to lose its energy in collisions, so at a reactor's low pressure the rate can be far lower, or the product may fall apart in another way.", "Some of these results are doubtful; see the notes after them."], "notes_on_the_results": {"doubts": ["In ωB97X-D3(BJ) PtH(GeH3)(CH3)2 has a singlet form at least 65 kJ/mol lower, in which a new C–H bond has formed, so it may not last.", "In the product the parted bond is only 0.23 Å longer than it was, so some of it remains, as a bridge or as in a σ complex."]}, "run_times": ["search over shapes, conformers and spins, with the learned potential OrbMol-v2, 3 runs (5 to 14 atoms): 10 to 53 s each on 4 vCPUs (AMD EPYC, Intel Xeon).", "ωB97X-D3(BJ) relaxations and vibrations, and single points in four functionals, in PySCF, 2 runs (9 to 14 atoms): 113 to 1,077 s each on 8 vCPUs (AMD EPYC).", "ωB97X-D3(BJ) relaxations and vibrations, and single points in four functionals, in PySCF (5 atoms): 24 s on 4 vCPUs (AMD EPYC).", "search for a reaction's path, with the learned potential OrbMol-v2 (14 atoms): 322 s on 16 vCPUs (AMD EPYC).", "ωB97X-D3(BJ) single points along a path, in PySCF (14 atoms): 394 s on 8 vCPUs (AMD EPYC).", "CCSD(T) in a triple-zeta basis, and MP2 in that and a quadruple-zeta one, in PySCF (9 atoms): 255 s on 8 vCPUs (Intel Xeon).", "CCSD(T) in a triple-zeta basis, and MP2 in that and a quadruple-zeta one, in PySCF (5 atoms): 44 s on 4 vCPUs (AMD EPYC).", "CCSD(T) in a triple-zeta basis, and MP2 in that and a quadruple-zeta one, in PySCF (14 atoms): 1,516 s on 16 vCPUs (AMD EPYC)."]}